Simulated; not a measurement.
{"material": "Pnma BaH₂(011) on Ia-3 La₂O₃(110)", "family": "junctions of semiconductors and insulators", "design": {"substrate": "La2O3 Ia-3", "film": "BaH2", "fit": 1}, "method": "One abrupt interface between two stoichiometric slabs in vacuum, at 0 K, with the film strained to the substrate. Indices are on the axes of each space group's standard setting. Each crystal was relaxed beforehand in r²SCAN+rVV10 in VASP. The learned potential PET-MAD ranked its faces and endings, and with D3 chose the arrangement, and but for magnetic metals and some other magnets set the film's thinning and inner displacements and each slab's far face, which DFT holds as they are. r²SCAN+rVV10 in our DFT code (PAW, 480 eV, dipole correction) relaxed up to 6 Å on each side of the interface, and the same atoms of each slab alone, for up to three pairs of endings. The values are those of the pair with the highest work of separation less the cost of its two cuts, which is the potential's less what the bare slabs gain in DFT. Band edges are those of the unstrained bulk crystals in HSE06, plus any spin–orbit shift, lined up by the atoms' potentials in each slab's middle, and followed to the interface along any field there. The spin–orbit shifts of La₂O₃ and BaH₂ are from r²SCAN in VASP.", "check_against_measurements": {"summary": "The valence offsets were compared with published measurements on 103 pairs, whatever face was measured, and the conduction offsets on 40, many of them derived from measured gaps. They were 0.91 and 0.93 eV off (root mean square). Half of the valence offsets were within 0.38 eV, but 19 missed by over 1 eV, and the worst by 3.9 eV. Sorted afterwards, those with a face that is said to be made neutral by a partly filled plane, or with a warning of a field, did no better than predicting no change, and those with a gap of over 6 eV were about 1.2 eV off. The work and the dipole are unchecked. About a fifth of the library was added after this comparison: most of its magnets, ordered alloys and semimetals, every crystal of over 24 atoms, and those with Pr, Nd or a noble gas.", "properties": {"valence offset": {"bar": "missed, with a mean error in a change of 0.92 eV, against a bar of 0.35 and 1.76 for predicting no change", "least_change_taken_as_resolved": "0.95 eV"}, "conduction offset": {"bar": "missed, with a mean error in a change of 0.70 eV, against a bar of 0.35 and 1.42 for predicting no change", "least_change_taken_as_resolved": "0.95 eV"}}}, "warnings": ["Only those faces of La₂O₃ that have small cells were tried, so it may have one of lower energy.", "Nothing tests how far the two crystals would react in time, or whether this interface could be grown. Other faces, endings or oxygen contents can give very different values."], "caution": "Some of these results are doubtful; see the notes after them.", "substrate": {"formula": "La2O3", "space_group": "Ia-3", "lattice_lengths_A": [11.335, 11.335, 11.335], "face": "(110)", "cells_in_the_ending": 1, "outer_planes_before_relaxing": "LaO₃, La₃O₃ at 0.4 Å, La₃O₄ at 2.2 Å, LaO₂ at 2.5 Å", "on_the_relaxed_bare_face": "each element's outermost atom lies at a depth of 0.0 Å for O and 0.1 Å for La", "hse06_gap_eV": 4.91, "r2scan_rvv10_gap_without_spin_orbit_coupling_eV": 3.78, "spin_orbit_coupling_included": true, "bare_ionisation_energy_eV": 5.17, "bare_electron_affinity_eV": 0.26}, "film": {"formula": "BaH2", "space_group": "Pnma", "lattice_lengths_A": [6.746, 4.127, 7.827], "face": "(011)", "cells_in_the_ending": 1, "outer_planes_before_relaxing": "H₂, Ba₂H₂ at 1.0 Å, Ba₂H₂ at 2.2 Å", "on_the_relaxed_bare_face": "each element's outermost atom lies at a depth of 0.0 Å for H and 0.8 Å for Ba", "note": "The lattice lengths are the unstrained crystal's, and the bare levels the strained film's.", "hse06_gap_eV": 3.79, "r2scan_rvv10_gap_without_spin_orbit_coupling_eV": 3.29, "spin_orbit_coupling_included": true, "bare_ionisation_energy_eV": 5.44, "bare_electron_affinity_eV": 1.64}, "fit": "3 cells of BaH₂(011) on 2 of La₂O₃(110), with [11-1] along [001], in 181.7 Å² and 380 atoms; the film is strained by +4.6% and −3.0% in the plane and −0.4% along its normal", "values": {"valence_offset_eV": 0.82, "conduction_offset_eV": -0.3, "work_of_separation_J_per_m2": 0.75, "shortest_distance_across_A": 2.35, "interface_dipole_eV": 1.09, "alignment": "straddling (type I), with the lower conduction edge in BaH₂ and the higher valence edge in BaH₂"}, "standard_errors": {}, "definitions": {"valence_offset_eV": "The film's valence edge less the substrate's.", "conduction_offset_eV": "The film's conduction edge less the substrate's.", "work_of_separation_J_per_m2": "The energy to part the interface into two relaxed slabs, with the film still strained.", "shortest_distance_across_A": "The shortest distance between an atom of the substrate and one of the film.", "interface_dipole_eV": "How far joining raises the film's levels against the substrate's, from where a common vacuum level puts them."}, "search": ["the learned potential PET-MAD, with D3's dispersion, relaxed 64 placings of 2 pairs of endings, and has a work of separation of 0.76 J/m² for this one", "La₂O₃ ends, before relaxing and in one cell of its face, in LaO₃, La₃O₃ at 0.4 Å, La₃O₄ at 2.2 Å, LaO₂ at 2.5 Å", "BaH₂ ends, before relaxing and in one cell of its face, in H₂, Ba₂H₂ at 1.0 Å, Ba₂H₂ at 2.2 Å"], "other_endings": ["in the same DFT with La₂O₃ ending in La₃O₄, LaO₂ at 0.4 Å, LaO₃ at 2.0 Å, La₃O₃ at 2.4 Å, which ranks 0.04 J/m² behind: valence offset +0.39 eV, conduction offset −0.72 eV, dipole +0.79 eV and work of separation 0.71 J/m², with a bare ionisation energy of 5.04 eV for La₂O₃ and H–La nearest across (its joined cell's furthest atom, of H, moved 1.72 Å; less sure, for a rearranged joined cell)"], "bonding": "shortest distance across 2.35 Å (H–La, the film's atom first); contacts within 1.17 times their covalent radii and 0.7 Å of both atoms' shortest: H–La 6.1 per nm² at 2.35–2.72 Å, Ba–O 5.0 per nm² at 2.47–3.24 Å", "structure": {"cell_A": [[6.544, 9.255, 0.0], [-13.088, 9.255, 0.0], [0.0, 0.0, 50.4]], "symbols": "La O O O La La O O O La O La O O La La O O La O La O O O La La O O O La O La O O La La O O La O La O O O La La O O O La O La O O La La O O La O La O O O La La O O O La O La O O La La O O La O La O O O La La O O O La O La O O La La O O La O La O O O La La O O O La O La O O La La O O La O La O O O La La O O O La O La O O La La O O La O La O O O La La O O O La O La O O La La O O La O La O O O La La O O O La O La O O La La O O La O La O O O La La O O O La O La O O La La O O La O H H H H Ba Ba Ba Ba H H H H H H H H Ba Ba Ba Ba H H H H H H H H Ba Ba Ba Ba H H H H H H H H Ba Ba Ba Ba H H H H H H H H Ba Ba Ba Ba H H H H H H H H Ba Ba Ba Ba H H H H H H H H Ba Ba Ba Ba H H H H H H H H Ba Ba Ba Ba H H H H H H H H Ba Ba Ba Ba H H H H H H H H Ba Ba Ba Ba H H H H H H H H Ba Ba Ba Ba H H H H H H H H Ba Ba Ba Ba H H H H H H H H Ba Ba Ba Ba H H H H H H H H Ba Ba Ba Ba H H H H H H H H Ba Ba Ba Ba H H H H", "substrate_atoms": 200, "positions_from_the_learned_potential_A": [[1.87, 5.61, 6.69], [5.87, 8.56, 6.78], [-7.52, 10.19, 6.74], [-8.88, 14.8, 6.87], [-8.38, 12.46, 6.93], [-1.84, 7.83, 6.9], [-6.15, 12.77, 7.19], [2.18, 3.46, 7.09], [-0.43, 5.98, 6.98], [-5.23, 10.53, 7.09], [-0.83, 9.18, 8.4], [4.75, 7.07, 8.49], [2.24, 6.88, 8.57], [-0.58, 2.4, 8.71], [-1.57, 4.6, 8.71], [-8.21, 9.25, 8.76], [-5.93, 16.08, 8.81], [-8.82, 11.6, 9.04], [-11.32, 11.45, 9.02], [-5.81, 9.37, 9.06], [-1.45, 7.96, 10.6], [-5.98, 12.73, 10.63], [-8.75, 15.23, 10.62], [-0.54, 5.66, 10.74], [1.82, 6.04, 10.8], [-4.75, 10.68, 10.8], [2.22, 3.69, 10.87], [0.87, 8.36, 10.93], [-12.2, 10.14, 10.95], [-8.35, 12.87, 11.01], [4.17, 9.25, 12.48], [-5.09, 14.01, 12.55], [-2.49, 7.17, 12.57], [-9.03, 11.27, 12.69], [4.91, 6.94, 12.78], [1.64, 2.31, 12.78], [-0.78, 2.61, 12.87], [2.49, 6.72, 12.99], [1.82, 9.12, 13.01], [-7.44, 13.89, 13.08], [-4.72, 10.28, 14.55], [2.38, 3.73, 14.62], [-0.9, 5.52, 14.64], [-12.05, 10.21, 14.71], [-1.82, 7.83, 14.78], [-8.37, 12.46, 14.78], [0.55, 8.24, 14.85], [5.5, 7.94, 14.93], [-7.1, 10.42, 14.94], [1.45, 5.92, 15.01], [-7.33, 13.81, 16.49], [1.45, 2.45, 16.56], [-4.31, 11.53, 16.58], [2.72, 7.07, 16.7], [-8.18, 9.25, 16.79], [-1.64, 4.63, 16.79], [-9.26, 11.44, 16.88], [-2.23, 6.98, 17.0], [-7.99, 16.06, 17.01], [0.78, 4.7, 17.09], [-7.99, 12.59, 18.56], [0.55, 8.09, 18.63], [-12.05, 10.57, 18.65], [-7.1, 10.27, 18.72], [-4.72, 10.68, 18.79], [1.82, 6.05, 18.79], [5.5, 8.3, 18.86], [-5.65, 12.99, 18.93], [-8.92, 14.78, 18.95], [-1.82, 8.23, 19.02], [0.91, 4.58, 20.47], [-8.37, 9.39, 20.57], [-9.04, 11.79, 20.59], [-5.76, 15.9, 20.72], [-11.45, 11.53, 20.79], [4.91, 6.98, 20.76], [2.49, 7.24, 20.88], [-4.0, 11.37, 20.98], [-1.43, 4.46, 20.97], [-10.72, 9.22, 21.03], [1.85, 5.63, 22.54], [5.68, 8.43, 22.7], [-7.38, 10.26, 22.63], [-8.75, 14.87, 22.64], [-8.32, 12.54, 22.8], [-1.84, 7.86, 22.68], [-5.91, 12.87, 22.86], [2.25, 3.29, 22.95], [-0.51, 5.81, 22.89], [-5.01, 10.55, 23.0], [-0.75, 9.4, 23.97], [4.72, 7.17, 24.46], [2.31, 6.69, 24.65], [-0.47, 2.63, 24.89], [-4.83, 13.82, 24.69], [-8.1, 9.39, 24.66], [-6.17, 15.7, 24.91], [-8.83, 11.81, 25.06], [-11.19, 11.29, 24.85], [-5.68, 9.3, 24.87], [-1.4, 14.86, 6.69], [-3.95, 8.56, 6.78], [2.3, 10.19, 6.74], [-5.61, 5.54, 6.87], [1.44, 12.46, 6.93], [-5.11, 17.09, 6.9], [-2.88, 3.51, 7.19], [-1.09, 12.71, 7.09], [-3.7, 15.23, 6.98], [4.59, 10.53, 7.09], [-10.64, 9.18, 8.4], [-5.07, 7.07, 8.49], [-7.58, 6.88, 8.57], [-3.85, 11.66, 8.71], [-4.84, 13.86, 8.71], [1.6, 9.25, 8.76], [-2.66, 6.83, 8.81], [1.0, 11.6, 9.04], [-1.5, 11.45, 9.02], [4.0, 9.37, 9.06], [-4.72, 17.21, 10.6], [-2.71, 3.47, 10.63], [-5.48, 5.98, 10.62], [-3.82, 14.91, 10.74], [-7.99, 6.04, 10.8], [-1.47, 1.43, 10.8], [-1.05, 12.94, 10.87], [-8.95, 8.36, 10.93], [-2.39, 10.14, 10.95], [-5.08, 3.62, 11.01], [-5.65, 9.25, 12.48], [-1.82, 4.76, 12.55], [-5.76, 16.42, 12.57], [0.78, 11.27, 12.69], [-4.91, 6.94, 12.78], [-1.64, 11.57, 12.78], [-4.06, 11.86, 12.87], [-7.33, 6.72, 12.99], [-7.99, 9.12, 13.01], [-4.17, 4.64, 13.08], [-1.45, 1.02, 14.55], [-0.9, 12.98, 14.62], [-4.17, 14.77, 14.64], [-2.23, 10.21, 14.71], [-5.09, 17.09, 14.78], [1.45, 12.46, 14.78], [-9.27, 8.24, 14.85], [-4.31, 7.94, 14.93], [2.72, 10.42, 14.94], [-8.37, 5.92, 15.01], [-4.06, 4.56, 16.49], [-1.82, 11.7, 16.56], [-1.04, 2.27, 16.58], [-7.1, 7.07, 16.7], [1.64, 9.25, 16.79], [-4.91, 13.88, 16.79], [0.55, 11.44, 16.88], [-5.5, 16.24, 17.0], [-4.72, 6.81, 17.01], [-2.49, 13.95, 17.09], [-4.72, 3.34, 18.56], [-9.27, 8.09, 18.63], [-2.23, 10.57, 18.65], [2.72, 10.27, 18.72], [-1.45, 1.42, 18.79], [-7.99, 6.05, 18.79], [-4.31, 8.3, 18.86], [-2.38, 3.73, 18.93], [-5.65, 5.53, 18.95], [-11.64, 8.23, 19.02], [-2.34, 13.9, 20.52], [1.46, 9.4, 20.58], [0.83, 11.82, 20.62], [-2.49, 6.6, 20.65], [-1.59, 11.59, 20.77], [-4.92, 6.9, 20.76], [-7.33, 7.25, 20.91], [-0.81, 2.07, 21.05], [-4.68, 13.77, 20.96], [-0.88, 9.29, 20.97], [-7.97, 5.71, 22.66], [-4.22, 8.33, 22.58], [2.4, 10.14, 22.69], [-5.52, 5.58, 22.73], [1.47, 12.46, 22.88], [-5.07, 17.06, 22.81], [-2.67, 3.64, 22.93], [-1.05, 12.57, 23.0], [-3.81, 15.01, 22.98], [-1.83, 1.34, 23.22], [-10.44, 9.36, 24.02], [-5.03, 7.12, 24.49], [-7.55, 7.08, 24.65], [-3.75, 11.66, 24.87], [-1.6, 4.82, 24.64], [1.55, 9.09, 24.72], [-2.76, 6.67, 24.53], [0.97, 11.5, 24.99], [-1.39, 11.29, 24.91], [3.84, 9.31, 25.12], [-6.7, 6.27, 43.7], [-3.75, 11.83, 43.71], [-2.53, 2.41, 43.1], [-0.75, 11.29, 43.1], [-1.83, 13.63, 42.92], [-4.07, 6.08, 42.92], [1.64, 11.38, 41.98], [-2.79, 10.02, 41.99], [-4.31, 13.7, 41.83], [-5.96, 4.47, 41.83], [0.2, 9.33, 40.82], [-3.01, 4.53, 40.82], [-4.99, 7.13, 40.38], [-1.89, 12.24, 40.38], [-2.77, 9.3, 39.46], [1.2, 11.95, 39.46], [-6.51, 5.04, 39.27], [-2.2, 6.74, 39.28], [-2.96, 2.95, 38.34], [-0.75, 10.59, 38.33], [-2.39, 14.22, 38.14], [-4.12, 5.29, 38.14], [2.06, 10.1, 37.22], [-3.24, 11.26, 37.22], [-3.1, 7.86, 36.75], [0.01, 12.86, 36.74], [-0.84, 9.9, 35.82], [-3.47, 3.42, 35.82], [-4.63, 5.75, 35.62], [-2.48, 13.54, 35.63], [-1.06, 3.62, 34.7], [1.15, 11.26, 34.7], [-7.03, 5.64, 34.5], [-2.23, 5.96, 34.5], [3.96, 10.77, 33.58], [-1.34, 11.93, 33.58], [-3.38, 14.7, 33.11], [-4.64, 4.28, 33.11], [1.06, 10.58, 32.18], [-1.57, 4.09, 32.19], [-2.74, 6.42, 31.99], [-0.58, 14.21, 31.99], [-1.41, 10.45, 31.04], [-3.47, 2.66, 31.11], [-5.11, 6.4, 30.89], [-2.47, 12.78, 30.93], [-0.46, 2.19, 29.92], [0.68, 12.78, 29.99], [-8.21, 5.98, 29.64], [-2.65, 4.86, 29.62], [3.23, 11.16, 28.58], [-1.92, 10.98, 27.72], [-3.09, 13.26, 28.5], [-4.82, 5.81, 28.45], [0.96, 11.62, 27.52], [-1.24, 2.73, 27.37], [-3.84, 7.64, 26.87], [-0.57, 13.83, 27.18], [-0.13, 9.63, 26.49], [-3.41, 4.13, 26.56], [-8.88, 12.44, 43.7], [-5.94, 18.0, 43.71], [-4.71, 8.58, 43.1], [-9.48, 8.2, 43.1], [-10.56, 10.55, 42.92], [-6.25, 12.25, 42.92], [-7.08, 8.29, 41.98], [-4.97, 16.19, 41.99], [0.05, 1.36, 41.83], [-8.14, 10.64, 41.83], [-8.52, 6.24, 40.82], [-5.19, 10.7, 40.82], [-7.17, 13.3, 40.38], [-10.61, 9.15, 40.38], [-4.95, 15.47, 39.46], [-7.52, 8.86, 39.46], [-8.69, 11.21, 39.27], [-4.38, 12.91, 39.28], [-5.14, 9.12, 38.34], [-9.48, 7.51, 38.33], [-11.11, 11.14, 38.14], [-6.31, 11.46, 38.14], [-6.66, 7.01, 37.22], [-5.42, 17.43, 37.22], [-5.28, 14.03, 36.75], [-8.72, 9.78, 36.74], [-9.56, 6.82, 35.82], [-5.65, 9.59, 35.82], [-6.82, 11.92, 35.62], [-11.2, 10.45, 35.63], [-3.24, 9.79, 34.7], [-7.58, 8.18, 34.7], [-9.21, 11.81, 34.5], [-4.41, 12.13, 34.5], [-4.76, 7.69, 33.58], [-10.07, 8.85, 33.58], [0.98, 2.36, 33.11], [-6.82, 10.45, 33.11], [-7.66, 7.49, 32.18], [-3.75, 10.26, 32.19], [-4.92, 12.59, 31.99], [-9.3, 11.13, 31.99], [-10.08, 7.32, 31.16], [-5.7, 8.96, 31.0], [-7.32, 12.31, 30.65], [-11.22, 9.61, 31.13], [-2.95, 8.3, 29.94], [-8.73, 9.52, 29.67], [-10.36, 12.19, 29.74], [-4.48, 11.17, 29.63], [-5.97, 8.06, 28.58], [-10.54, 7.54, 28.62], [-11.42, 9.97, 28.71], [-8.31, 11.82, 27.81], [-8.28, 7.4, 27.43], [-4.71, 10.13, 26.99], [-5.69, 12.94, 27.08], [-9.8, 9.72, 26.71], [-3.69, 14.91, 26.62], [-7.27, 9.76, 26.92], [2.03, 9.36, 43.7], [-1.57, 5.66, 43.71], [-6.89, 14.75, 43.1], [1.43, 5.12, 43.1], [0.35, 7.46, 42.92], [4.65, 9.16, 42.92], [-9.26, 14.46, 41.98], [-0.6, 3.85, 41.99], [-2.13, 7.53, 41.83], [2.77, 7.55, 41.83], [-10.7, 12.41, 40.82], [-7.37, 16.87, 40.82], [3.74, 10.22, 40.38], [0.29, 6.07, 40.38], [-0.59, 3.13, 39.46], [3.38, 5.78, 39.46], [2.21, 8.12, 39.27], [-0.02, 0.57, 39.28], [-7.32, 15.29, 38.34], [1.43, 4.42, 38.33], [-0.21, 8.05, 38.14], [4.6, 8.37, 38.14], [-8.84, 13.18, 37.22], [-1.06, 5.09, 37.22], [-0.92, 1.69, 36.75], [2.19, 6.69, 36.74], [1.34, 3.73, 35.82], [-7.83, 15.76, 35.82], [4.09, 8.84, 35.62], [-0.29, 7.37, 35.63], [-5.42, 15.96, 34.7], [3.33, 5.09, 34.7], [1.69, 8.72, 34.5], [-6.59, 18.3, 34.5], [-6.95, 13.86, 33.58], [0.84, 5.76, 33.58], [-1.2, 8.53, 33.11], [4.09, 7.36, 33.11], [-9.84, 13.66, 32.18], [-5.93, 16.43, 32.19], [5.99, 9.51, 31.99], [1.6, 8.04, 31.99], [0.84, 4.37, 31.05], [-7.86, 14.93, 31.01], [3.61, 9.36, 30.84], [-0.35, 6.75, 30.65], [-5.09, 14.52, 30.04], [2.61, 6.46, 29.82], [0.6, 9.5, 29.43], [-7.06, 17.24, 29.66], [-8.23, 14.36, 28.44], [-0.37, 5.32, 26.96], [-1.04, 7.79, 27.99], [3.71, 8.68, 28.32], [2.38, 5.51, 26.94], [-6.12, 15.76, 27.53], [6.16, 9.37, 27.22], [1.5, 7.87, 27.13], [1.74, 2.9, 27.16], [4.52, 6.86, 26.76]], "relaxed_positions_A": [[1.87, 5.61, 6.69], [5.87, 8.56, 6.78], [-7.52, 10.19, 6.74], [-8.88, 14.8, 6.87], [-8.38, 12.46, 6.93], [-1.84, 7.83, 6.9], [-6.15, 12.77, 7.19], [2.18, 3.46, 7.09], [-0.43, 5.98, 6.98], [-5.23, 10.53, 7.09], [-0.83, 9.18, 8.4], [4.75, 7.07, 8.49], [2.24, 6.88, 8.57], [-0.58, 2.4, 8.71], [-1.57, 4.6, 8.71], [-8.21, 9.25, 8.76], [-5.93, 16.08, 8.81], [-8.82, 11.6, 9.04], [-11.32, 11.45, 9.02], [-5.81, 9.37, 9.06], [-1.45, 7.96, 10.6], [-5.98, 12.73, 10.63], [-8.75, 15.23, 10.62], [-0.54, 5.66, 10.74], [1.82, 6.04, 10.8], [-4.75, 10.68, 10.8], [2.22, 3.69, 10.87], [0.87, 8.36, 10.93], [-12.2, 10.14, 10.95], [-8.35, 12.87, 11.01], [4.17, 9.25, 12.48], [-5.09, 14.01, 12.55], [-2.49, 7.17, 12.57], [-9.03, 11.27, 12.69], [4.91, 6.94, 12.78], [1.64, 2.31, 12.78], [-0.78, 2.61, 12.87], [2.49, 6.72, 12.99], [1.82, 9.12, 13.01], [-7.44, 13.89, 13.08], [-4.72, 10.28, 14.55], [2.38, 3.73, 14.62], [-0.9, 5.52, 14.64], [-12.05, 10.21, 14.71], [-1.82, 7.83, 14.78], [-8.37, 12.46, 14.78], [0.55, 8.24, 14.85], [5.5, 7.94, 14.93], [-7.1, 10.42, 14.94], [1.45, 5.92, 15.01], [-7.33, 13.81, 16.49], [1.45, 2.45, 16.56], [-4.31, 11.53, 16.58], [2.72, 7.07, 16.7], [-8.18, 9.25, 16.79], [-1.64, 4.63, 16.79], [-9.26, 11.44, 16.88], [-2.23, 6.98, 17.0], [-7.99, 16.06, 17.01], [0.78, 4.7, 17.09], [-7.99, 12.59, 18.56], [0.55, 8.09, 18.63], [-12.05, 10.57, 18.65], [-7.1, 10.27, 18.72], [-4.72, 10.68, 18.79], [1.82, 6.05, 18.79], [5.5, 8.3, 18.86], [-5.65, 12.99, 18.93], [-8.92, 14.78, 18.95], [-1.82, 8.23, 19.02], [0.9, 4.58, 20.48], [-8.38, 9.39, 20.58], [-9.04, 11.8, 20.61], [-5.77, 15.9, 20.73], [-11.46, 11.52, 20.81], [4.91, 6.98, 20.77], [2.49, 7.24, 20.89], [-4.01, 11.36, 21.0], [-1.44, 4.45, 21.0], [-10.73, 9.21, 21.04], [1.85, 5.63, 22.55], [5.67, 8.43, 22.72], [-7.39, 10.25, 22.66], [-8.76, 14.87, 22.65], [-8.33, 12.53, 22.83], [-1.85, 7.84, 22.7], [-5.91, 12.86, 22.89], [2.25, 3.3, 22.97], [-0.51, 5.82, 22.9], [-5.02, 10.54, 23.04], [-0.76, 9.41, 23.98], [4.7, 7.18, 24.48], [2.29, 6.7, 24.66], [-0.47, 2.61, 24.86], [-4.82, 13.82, 24.7], [-8.1, 9.37, 24.71], [-6.17, 15.72, 24.9], [-8.83, 11.85, 25.1], [-11.16, 11.3, 24.89], [-5.69, 9.29, 24.92], [-1.4, 14.86, 6.69], [-3.95, 8.56, 6.78], [2.3, 10.19, 6.74], [-5.61, 5.54, 6.87], [1.44, 12.46, 6.93], [-5.11, 17.09, 6.9], [-2.88, 3.51, 7.19], [-1.09, 12.71, 7.09], [-3.7, 15.23, 6.98], [4.59, 10.53, 7.09], [-10.64, 9.18, 8.4], [-5.07, 7.07, 8.49], [-7.58, 6.88, 8.57], [-3.85, 11.66, 8.71], [-4.84, 13.86, 8.71], [1.6, 9.25, 8.76], [-2.66, 6.83, 8.81], [1.0, 11.6, 9.04], [-1.5, 11.45, 9.02], [4.0, 9.37, 9.06], [-4.72, 17.21, 10.6], [-2.71, 3.47, 10.63], [-5.48, 5.98, 10.62], [-3.82, 14.91, 10.74], [-7.99, 6.04, 10.8], [-1.47, 1.43, 10.8], [-1.05, 12.94, 10.87], [-8.95, 8.36, 10.93], [-2.39, 10.14, 10.95], [-5.08, 3.62, 11.01], [-5.65, 9.25, 12.48], [-1.82, 4.76, 12.55], [-5.76, 16.42, 12.57], [0.78, 11.27, 12.69], [-4.91, 6.94, 12.78], [-1.64, 11.57, 12.78], [-4.06, 11.86, 12.87], [-7.33, 6.72, 12.99], [-7.99, 9.12, 13.01], [-4.17, 4.64, 13.08], [-1.45, 1.02, 14.55], [-0.9, 12.98, 14.62], [-4.17, 14.77, 14.64], [-2.23, 10.21, 14.71], [-5.09, 17.09, 14.78], [1.45, 12.46, 14.78], [-9.27, 8.24, 14.85], [-4.31, 7.94, 14.93], [2.72, 10.42, 14.94], [-8.37, 5.92, 15.01], [-4.06, 4.56, 16.49], [-1.82, 11.7, 16.56], [-1.04, 2.27, 16.58], [-7.1, 7.07, 16.7], [1.64, 9.25, 16.79], [-4.91, 13.88, 16.79], [0.55, 11.44, 16.88], [-5.5, 16.24, 17.0], [-4.72, 6.81, 17.01], [-2.49, 13.95, 17.09], [-4.72, 3.34, 18.56], [-9.27, 8.09, 18.63], [-2.23, 10.57, 18.65], [2.72, 10.27, 18.72], [-1.45, 1.42, 18.79], [-7.99, 6.05, 18.79], [-4.31, 8.3, 18.86], [-2.38, 3.73, 18.93], [-5.65, 5.53, 18.95], [-11.64, 8.23, 19.02], [-2.35, 13.9, 20.52], [1.45, 9.4, 20.58], [0.82, 11.82, 20.63], [-2.5, 6.6, 20.66], [-1.6, 11.58, 20.79], [-4.92, 6.91, 20.78], [-7.34, 7.25, 20.92], [-0.81, 2.07, 21.06], [-4.69, 13.75, 20.99], [-0.89, 9.28, 20.97], [-7.96, 5.71, 22.67], [-4.22, 8.33, 22.61], [2.39, 10.13, 22.71], [-5.53, 5.57, 22.75], [1.46, 12.45, 22.89], [-5.08, 17.05, 22.84], [-2.68, 3.64, 22.95], [-1.05, 12.57, 23.02], [-3.81, 15.01, 22.99], [-1.84, 1.35, 23.25], [-10.44, 9.38, 24.03], [-5.03, 7.11, 24.53], [-7.56, 7.09, 24.63], [-3.76, 11.64, 24.88], [-1.6, 4.82, 24.66], [1.54, 9.11, 24.76], [-2.76, 6.69, 24.57], [1.0, 11.53, 25.02], [-1.38, 11.3, 24.94], [3.83, 9.33, 25.16], [-6.7, 6.26, 43.7], [-3.76, 11.82, 43.71], [-2.53, 2.39, 43.1], [-0.75, 11.27, 43.1], [-1.83, 13.61, 42.92], [-4.07, 6.06, 42.92], [1.64, 11.36, 41.98], [-2.79, 10.0, 41.99], [-4.31, 13.68, 41.83], [-5.96, 4.45, 41.83], [0.2, 9.31, 40.82], [-3.01, 4.51, 40.82], [-4.99, 7.11, 40.38], [-1.89, 12.22, 40.38], [-2.77, 9.28, 39.46], [1.2, 11.93, 39.46], [-6.52, 5.02, 39.27], [-2.2, 6.72, 39.28], [-2.96, 2.94, 38.34], [-0.75, 10.57, 38.33], [-2.39, 14.21, 38.14], [-4.13, 5.27, 38.14], [2.06, 10.08, 37.22], [-3.24, 11.25, 37.22], [-3.1, 7.84, 36.75], [0.01, 12.85, 36.74], [-0.84, 9.89, 35.82], [-3.47, 3.4, 35.82], [-4.64, 5.74, 35.62], [-2.48, 13.52, 35.63], [-1.06, 3.61, 34.7], [1.15, 11.25, 34.7], [-7.03, 5.62, 34.5], [-2.23, 5.94, 34.5], [3.96, 10.75, 33.58], [-1.34, 11.92, 33.58], [-3.38, 14.68, 33.11], [-4.64, 4.26, 33.11], [1.06, 10.56, 32.18], [-1.57, 4.08, 32.19], [-2.74, 6.41, 31.99], [-0.58, 14.19, 31.99], [-1.43, 10.42, 31.04], [-3.49, 2.64, 31.11], [-5.12, 6.39, 30.92], [-2.47, 12.76, 30.94], [-0.47, 2.15, 29.92], [0.71, 12.8, 30.0], [-8.24, 5.96, 29.67], [-2.61, 4.84, 29.68], [3.23, 11.14, 28.57], [-1.91, 11.0, 27.77], [-3.11, 13.26, 28.52], [-4.74, 5.82, 28.48], [0.96, 11.62, 27.56], [-1.24, 2.69, 27.33], [-3.76, 7.67, 26.95], [-0.49, 13.91, 27.23], [-0.14, 9.66, 26.54], [-3.38, 4.17, 26.6], [-8.88, 12.43, 43.7], [-5.94, 17.99, 43.71], [-4.71, 8.56, 43.1], [-9.48, 8.19, 43.1], [-10.56, 10.53, 42.92], [-6.25, 12.23, 42.92], [-7.08, 8.28, 41.98], [-4.97, 16.17, 41.99], [0.05, 1.34, 41.83], [-8.14, 10.62, 41.83], [-8.52, 6.22, 40.82], [-5.19, 10.68, 40.82], [-7.17, 13.28, 40.38], [-10.61, 9.14, 40.38], [-4.95, 15.45, 39.46], [-7.53, 8.85, 39.46], [-8.7, 11.19, 39.27], [-4.38, 12.89, 39.28], [-5.14, 9.11, 38.34], [-9.48, 7.49, 38.33], [-11.11, 11.12, 38.14], [-6.31, 11.44, 38.14], [-6.66, 7.0, 37.22], [-5.42, 17.42, 37.22], [-5.28, 14.01, 36.75], [-8.72, 9.76, 36.74], [-9.56, 6.8, 35.82], [-5.65, 9.57, 35.82], [-6.82, 11.91, 35.62], [-11.2, 10.44, 35.63], [-3.24, 9.78, 34.7], [-7.58, 8.16, 34.7], [-9.22, 11.79, 34.5], [-4.41, 12.11, 34.5], [-4.77, 7.67, 33.58], [-10.07, 8.83, 33.58], [0.98, 2.34, 33.11], [-6.82, 10.43, 33.11], [-7.67, 7.48, 32.18], [-3.75, 10.25, 32.19], [-4.92, 12.58, 31.99], [-9.3, 11.11, 31.99], [-10.09, 7.3, 31.17], [-5.73, 8.94, 30.98], [-7.29, 12.29, 30.65], [-11.22, 9.61, 31.16], [-3.0, 8.26, 29.94], [-8.71, 9.49, 29.73], [-10.34, 12.19, 29.74], [-4.45, 11.16, 29.66], [-5.97, 8.04, 28.54], [-10.56, 7.53, 28.63], [-11.42, 9.96, 28.74], [-8.29, 11.84, 27.82], [-8.27, 7.4, 27.45], [-4.68, 10.13, 27.02], [-5.68, 12.94, 27.09], [-9.75, 9.7, 26.78], [-3.65, 14.91, 26.63], [-7.24, 9.76, 26.99], [2.03, 9.34, 43.7], [-1.58, 5.65, 43.71], [-6.89, 14.73, 43.1], [1.43, 5.1, 43.1], [0.35, 7.44, 42.92], [4.65, 9.15, 42.92], [-9.27, 14.45, 41.98], [-0.61, 3.83, 41.99], [-2.13, 7.51, 41.83], [2.77, 7.53, 41.83], [-10.71, 12.39, 40.82], [-7.37, 16.85, 40.82], [3.74, 10.2, 40.38], [0.29, 6.05, 40.38], [-0.59, 3.11, 39.46], [3.38, 5.76, 39.46], [2.21, 8.11, 39.27], [-0.02, 0.55, 39.28], [-7.32, 15.28, 38.34], [1.43, 4.4, 38.33], [-0.21, 8.04, 38.14], [4.6, 8.35, 38.14], [-8.85, 13.17, 37.22], [-1.06, 5.08, 37.22], [-0.92, 1.67, 36.75], [2.19, 6.68, 36.74], [1.34, 3.72, 35.82], [-7.83, 15.74, 35.82], [4.09, 8.82, 35.62], [-0.3, 7.35, 35.63], [-5.42, 15.95, 34.7], [3.33, 5.08, 34.7], [1.69, 8.71, 34.5], [-6.59, 18.28, 34.5], [-6.95, 13.84, 33.58], [0.84, 5.75, 33.58], [-1.2, 8.51, 33.11], [4.09, 7.35, 33.11], [-9.85, 13.64, 32.18], [-5.93, 16.42, 32.19], [5.99, 9.49, 31.99], [1.6, 8.02, 31.99], [0.82, 4.35, 31.03], [-7.88, 14.92, 31.01], [3.62, 9.35, 30.86], [-0.35, 6.76, 30.6], [-5.08, 14.5, 30.04], [2.62, 6.46, 29.84], [0.6, 9.49, 29.48], [-7.03, 17.22, 29.68], [-8.25, 14.39, 28.44], [-0.37, 5.3, 26.98], [-1.06, 7.8, 27.98], [3.74, 8.65, 28.33], [2.35, 5.51, 26.96], [-6.11, 15.73, 27.54], [6.17, 9.36, 27.27], [1.51, 7.89, 27.18], [1.66, 2.91, 27.22], [4.52, 6.82, 26.79]], "largest_force_eV_per_A": 0.06}, "notes_on_the_results": {"warnings": ["The joined cell has rearranged, moving an atom of H in BaH₂ by 1.8 Å, and another search could end elsewhere.", "The comparison with measurements had no search of the whole zone, and took every spin–orbit shift from r²SCAN, so it doesn't test how the edges of BaH₂ are found here."]}, "run_times": ["structure search with the learned potential PET-MAD and D3 (380 atoms): 1,748 s on 16 vCPUs (AMD EPYC).", "r²SCAN+rVV10 potentials and edges of a bulk crystal in our DFT code, 2 runs (12 to 40 atoms): 6 to 14 s each on 16 vCPUs (AMD EPYC).", "HSE06 band edges of a bulk crystal in our DFT code (40 atoms): 18 s on 60 vCPUs (AMD EPYC).", "HSE06 band edges of a bulk crystal in our DFT code (12 atoms): 14 s on 16 vCPUs (Intel Xeon).", "r²SCAN+rVV10 relaxation of a slab in our DFT code (380 atoms): 803 s on 60 vCPUs (Intel Xeon).", "r²SCAN+rVV10 single point of a slab in our DFT code, 4 runs (180 to 380 atoms): 57 to 580 s each on 16 vCPUs (AMD EPYC, Intel Xeon).", "r²SCAN+rVV10 relaxation of a slab in our DFT code, 4 runs (180 to 380 atoms): 166 to 2,499 s each on 16 vCPUs (AMD EPYC, Intel Xeon).", "r²SCAN+rVV10 single point of a slab in our DFT code (380 atoms): 317 s on 60 vCPUs (Intel Xeon).", "r²SCAN+rVV10 relaxation of a slab in our DFT code, with no result as it stopped with an error, 2 runs: 941 to 1,035 s each on 16 vCPUs (Intel Xeon).", "r²SCAN+rVV10 single point of a slab in our DFT code, with no result as it stopped with an error, 2 runs: 532 to 715 s each on 16 vCPUs (Intel Xeon).", "HSE06 band edges of La₂O₃, at listed points and over the zone, in our DFT code (40 atoms): 33 s on 16 vCPUs (AMD EPYC).", "HSE06 band edges of BaH₂, at listed points and over the zone, in our DFT code (12 atoms): 13 s on 16 vCPUs (Intel Xeon)."]}